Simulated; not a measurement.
{"formula": "AgMoO3F", "space_group": "P2_1/m", "property": "Bader charges", "method": {"name": "r²SCAN, with Bader's analysis of the density", "program": "our DFT code", "known_error": "In our tests on over 100 crystals, our DFT code's and VASP's mean charges of an element differed by 0.01 e in the median, and by about 0.3 e at most, in perchlorates, where our DFT code's match a calculation with all the electrons."}, "notes": ["Sites are numbered by element in the order of the structure's list, and are given only where an element's atoms differ by 0.05 e or more.", "A Bader charge is not an oxidation state: in a salt it's usually smaller, and in an alloy it also counts how the atoms share the space.", "Our own script averages the atoms' charges, and gives any maximum of the density on a bond between two like atoms of a non-metal or metalloid to those atoms.", "The remaining notes are on the crystal's structure and ground state.", "r²SCAN puts Cu's and Ag's filled d levels too high, so such a compound's gap is typically 0.8 to 1.5 eV too narrow, and can close."], "caution": "The crystal's structure or ground state is in some doubt; see the notes after the results.", "values": {"mean_charges_e": {"Ag": 0.85, "Mo": 2.8, "O": -0.97, "F": -0.73}, "charges_of_unlike_sites_e": {"O1": -0.84, "O2": -1.14, "O3": -0.94}, "mean_basin_volumes_Å3": {"Ag": 17.2, "Mo": 9.3, "O": 14.7, "F": 13.1}}, "structure": {"cell": {"a": 6.751, "b": 3.692, "c": 7.683, "beta": 117.95}, "sites": [["Ag", "2e", 0.0843, 0.25, 0.1806], ["Mo", "2e", 0.4271, 0.25, 0.7841], ["O", "2e", 0.2874, 0.25, 0.5348], ["O", "2e", 0.5695, 0.25, 0.1394], ["O", "2e", 0.7096, 0.25, 0.8331], ["F", "2e", 0.1407, 0.25, 0.8147]], "relaxed_in": "r²SCAN", "starting_structure": "a guess, made by putting other elements into another crystal's structure, and relaxing or resizing it with learned potentials"}, "ground_state": {"method": "r²SCAN", "program": "our DFT code", "energy_above_hull_meV_per_atom": 0, "magnetic_order": "none"}, "notes_on_the_results": {"notes": ["The remaining notes are on the crystal's structure and ground state.", "The crystal's relaxation moved far from the starting structure."]}, "run_times": {"this_property": ["Our DFT code, r²SCAN single point with Bader charges (12 atoms, 240 k-points): 24 s on 4 vCPUs (AMD EPYC)."]}}